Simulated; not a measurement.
{"material": "Pmmn Ag₃Sn(001) on I4₁/a NbO₂(100)", "family": "metals on semiconductors and insulators", "design": {"substrate": "NbO2", "film": "Ag3Sn", "fit": 1}, "method": "One abrupt interface between two stoichiometric slabs in vacuum, at 0 K, with the film strained to the substrate. Indices are on the axes of each space group's standard setting. Each crystal was relaxed beforehand in r²SCAN+rVV10 in VASP. The learned potential PET-MAD ranked its faces and endings, and with D3 chose the arrangement, and but for magnetic metals and some other magnets set the film's thinning and inner displacements and each slab's far face, which DFT holds as they are. r²SCAN+rVV10 in our DFT code (PAW, 480 eV, dipole correction) relaxed up to 6 Å on each side of the interface, and the same atoms of each slab alone, for up to three pairs of endings. The values are those of the pair with the highest work of separation less the cost of its two cuts, which is the potential's less what the bare slabs gain in DFT. Band edges are those of the unstrained bulk crystals in HSE06, plus any spin–orbit shift from r²SCAN in VASP, lined up by the atoms' potentials in each slab's middle, and followed to the interface along any field there.", "check_against_measurements": {"summary": "The barriers were compared with published measurements on 249 pairs, whatever face was measured and with a pair's two barriers related by its measured gap, and were 0.45 eV off for electrons and 0.53 for holes (root mean square), with the largest misses on wide gaps. Their differences between two substrates under one metal beat predicting none, though for electrons only narrowly without the gaps of over 5 eV, but those between two metals on one substrate didn't: they were 0.44 eV off against 0.38, though 70% of those measured at 0.2 eV or more had the right sign. The works were compared with those of 62 pairs, mostly from liquid drops on ceramics or glass and then raised by 28% (the median by which the solid metals' calculated surface energies exceed their liquids' measured surface tensions), and were 0.76 J/m² too high on average, most of all on nitrides, SiC and diamond, and their differences were worse than predicting none (1.04 against 0.54 J/m²). The dipole is unchecked. Where two metals' barriers were calculated to differ by 0.65 eV or more, the measured difference was typically a third of that, so a ranking of metals is the calculation's, and may not hold in real contacts. The 25 electron barriers that were calculated at 0.6 eV or less, with 1.5 eV or more for holes, were 0.5 eV too low on average. About a fifth of the library was added after this comparison: most of its magnets, ordered alloys and semimetals, every crystal of over 24 atoms, and those with Pr, Nd or a noble gas. Eleven electron barriers with those metals, seven of them Cr's, were then 0.77 eV off, or 0.43 without Cr on BN, which was 2.2 eV too low. Three more were stopped unfinished.", "properties": {"electron barrier": {"bar": "missed, with an error in a change of substrate of 0.63 eV, against a bar of 0.40 and 1.31 for predicting no change", "least_change_taken_as_resolved": "0.65 eV"}, "hole barrier": {"bar": "missed, with an error in a change of substrate of 0.80 eV, against a bar of 0.40 and 1.71 for predicting no change", "least_change_taken_as_resolved": "0.8 eV"}}, "failed": {"a barrier's change between two metals on one substrate": "an error of 0.44 eV, against a bar of 0.40 and 0.38 for predicting no change", "work of separation": "an error in a change of 1.04 J/m², against a bar of 0.45 and 0.54 for predicting no change"}}, "known_limit": "Against measurements of liquid metals on crystals with a gap, this method's works of separation did worse than predicting no change. They are those of ideal, clean faces, and can be many times the measured ones, above all on diamond, SiC and nitrides. Our DFT code often warns that a k-mesh, which is shifted off Γ, lacks the crystal's symmetry. For 107 bulk crystals with that warning, the HSE06 gaps were within 0.1 eV of VASP's. Its effect on the slabs is untested.", "warnings": ["Only those faces of NbO₂ that have small cells were tried, so it may have one of lower energy.", "Nothing tests how far the two crystals would react in time, or whether this interface could be grown. Other faces, endings or oxygen contents can give very different values."], "caution": "Some of these results are doubtful; see the notes after them.", "substrate": {"formula": "NbO2", "space_group": "I4_1/a", "lattice_lengths_A": [13.685, 13.685, 5.986], "face": "(100)", "cells_in_the_ending": 1, "outer_planes_before_relaxing": "O₄, Nb₈O₈ at 1.5 Å, O₄ at 3.0 Å", "on_the_relaxed_bare_face": "each element's outermost atom lies at a depth of 0.0 Å for O and 1.1 Å for Nb", "hse06_gap_eV": 1.52, "r2scan_rvv10_gap_without_spin_orbit_coupling_eV": 0.72, "spin_orbit_coupling_included": true, "bare_ionisation_energy_eV": 4.88, "bare_electron_affinity_eV": 3.36}, "film": {"formula": "Ag3Sn", "space_group": "Pmmn", "lattice_lengths_A": [4.764, 6.022, 5.165], "face": "(001)", "cells_in_the_ending": 1, "outer_planes_before_relaxing": "AgSn, Ag₂ at 0.9 Å, Ag₂ at 2.6 Å", "on_the_relaxed_bare_face": "each element's outermost atom lies at a depth of 0.0 Å for Sn and 0.3 Å for Ag", "note": "The lattice lengths are the unstrained crystal's, and the bare levels the strained film's.", "bare_work_function_eV": 4.44}, "fit": "3 cells of Ag₃Sn(001) on 1 of NbO₂(100), with [010] along [001], in 81.9 Å² and 264 atoms; the film is strained by −0.6% and −4.2% in the plane and +3.3% along its normal", "values": {"electron_barrier_eV": 0.45, "hole_barrier_eV": 1.07, "work_of_separation_J_per_m2": 0.71, "shortest_distance_across_A": 2.19, "interface_dipole_eV": 0.63}, "standard_errors": {"work_of_separation_J_per_m2": 0.01}, "definitions": {"electron_barrier_eV": "The substrate's conduction edge less the Fermi level.", "hole_barrier_eV": "The Fermi level less the substrate's valence edge.", "work_of_separation_J_per_m2": "The energy to part the interface into two relaxed slabs, with the film still strained.", "shortest_distance_across_A": "The shortest distance between an atom of the substrate and one of the film.", "interface_dipole_eV": "How far joining raises the film's levels against the substrate's, from where a common vacuum level puts them.", "standard_errors": "Rough allowances for tied endings, a field in a slab, charge in r²SCAN's bands or a semimetal's gap on the k-mesh. They aren't statistical, and leave out the method's own error."}, "search": ["the learned potential PET-MAD, with D3's dispersion, relaxed 32 placings of 2 pairs of endings, and has a work of separation of 0.64 J/m² for this one", "NbO₂ ends, before relaxing and in one cell of its face, in O₄, Nb₈O₈ at 1.5 Å, O₄ at 3.0 Å", "Ag₃Sn ends, before relaxing and in one cell of its face, in AgSn, Ag₂ at 0.9 Å, Ag₂ at 2.6 Å"], "other_endings": ["in the same DFT with NbO₂ ending in another arrangement of the same planes, which ranks 0.00 J/m² behind: electron barrier 0.44 eV, hole barrier 1.08 eV, dipole +0.62 eV and work of separation 0.69 J/m², with a bare ionisation energy of 4.89 eV for NbO₂ and Sn–O nearest across (its joined cell's furthest atom, of Ag, moved 1.17 Å; less sure, for states deep in a bare slab's gap)", "another pair of endings ties with the first, in this ranking or in the potential's alone, so its values could have come first"], "bonding": "shortest distance across 2.19 Å (Sn–O, the film's atom first); contacts within 1.17 times their covalent radii and 0.7 Å of both atoms' shortest: Sn–O 1.2 per nm² at 2.19 Å, Ag–O 1.2 per nm² at 2.40 Å, Sn–Nb 1.2 per nm² at 3.02 Å, Ag–Nb 4.9 per nm² at 3.06–3.46 Å", "structure": {"cell_A": [[5.986, 0.0, 0.0], [0.0, 13.685, 0.0], [0.0, 0.0, 56.0]], "symbols": "O O O O Nb Nb O O O O Nb Nb O O Nb Nb O O Nb Nb O O O O O O O O Nb Nb O O Nb Nb O O Nb Nb O O O O Nb Nb O O O O O O O O Nb Nb O O O O Nb Nb O O Nb Nb O O Nb Nb O O O O O O O O Nb Nb Nb Nb O O O O Nb Nb O O O O Nb Nb O O O O O O O O Nb Nb O O O O Nb Nb O O Nb Nb O O Nb Nb O O O O O O O O Nb Nb O O Nb Nb O O Nb Nb O O O O Nb Nb O O O O O O O O Nb Nb O O O O Nb Nb O O Nb Nb O O Nb Nb O O O O O O O O Nb Nb O O Nb Nb O O Nb Nb O O O O Nb Nb O O O O Sn Ag Ag Ag Ag Ag Ag Sn Sn Ag Ag Ag Ag Ag Ag Sn Sn Ag Ag Ag Ag Ag Ag Sn Sn Ag Ag Ag Ag Ag Ag Sn Sn Ag Ag Ag Ag Ag Ag Sn Sn Ag Ag Ag Ag Ag Ag Sn Sn Ag Ag Ag Ag Ag Ag Sn Sn Ag Ag Ag Ag Ag Ag Sn Sn Ag Ag Ag Ag Ag Ag Sn", "substrate_atoms": 192, "positions_from_the_learned_potential_A": [[5.23, 12.0, 6.67], [5.25, 5.16, 6.67], [2.25, 12.0, 6.71], [2.23, 5.16, 6.7], [2.05, 1.74, 8.17], [2.44, 8.58, 8.16], [3.79, 7.15, 7.73], [0.7, 0.31, 7.73], [0.7, 3.18, 7.76], [3.79, 10.02, 7.76], [0.72, 11.84, 7.83], [3.76, 5.0, 7.83], [3.76, 3.04, 7.86], [0.72, 9.89, 7.86], [3.75, 12.17, 7.89], [0.73, 5.33, 7.89], [0.7, 7.28, 7.83], [3.78, 0.44, 7.83], [5.09, 8.58, 8.34], [5.39, 1.74, 8.34], [2.24, 12.02, 9.3], [2.25, 5.17, 9.3], [5.24, 11.98, 9.29], [5.23, 5.14, 9.29], [2.51, 1.6, 9.96], [1.98, 8.46, 9.96], [5.17, 1.68, 10.15], [5.3, 8.52, 10.15], [2.45, 5.07, 11.35], [2.04, 11.92, 11.35], [0.72, 6.39, 11.39], [3.77, 13.23, 11.39], [3.63, 1.47, 11.56], [0.86, 8.32, 11.56], [3.72, 10.56, 11.33], [0.76, 3.72, 11.34], [0.95, 1.76, 11.38], [3.54, 8.6, 11.38], [0.71, 10.39, 11.38], [3.78, 3.54, 11.38], [3.84, 6.62, 11.39], [0.64, 13.47, 11.39], [5.36, 11.9, 11.56], [5.11, 5.06, 11.56], [5.22, 1.72, 12.79], [5.25, 8.56, 12.79], [2.31, 1.71, 12.98], [2.18, 8.55, 12.98], [2.18, 5.14, 13.32], [2.31, 11.98, 13.32], [5.25, 5.13, 13.5], [5.22, 11.97, 13.5], [5.08, 8.56, 14.71], [5.39, 1.72, 14.71], [0.68, 0.17, 14.85], [3.81, 7.01, 14.85], [3.79, 10.09, 14.86], [0.7, 3.25, 14.86], [3.56, 5.0, 14.86], [0.93, 11.84, 14.86], [0.74, 9.93, 14.86], [3.75, 3.09, 14.86], [0.9, 5.28, 14.86], [3.59, 12.12, 14.86], [3.76, 0.36, 14.86], [0.73, 7.2, 14.86], [2.07, 1.71, 14.99], [2.42, 8.55, 14.99], [5.25, 5.13, 16.24], [5.23, 11.97, 16.24], [2.19, 5.13, 16.39], [2.3, 11.98, 16.39], [5.29, 8.55, 16.74], [5.19, 1.71, 16.74], [2.24, 8.56, 16.9], [2.25, 1.71, 16.9], [5.42, 11.97, 18.15], [5.06, 5.13, 18.15], [0.59, 8.4, 18.27], [3.89, 1.56, 18.27], [3.73, 13.33, 18.27], [0.76, 6.49, 18.27], [0.76, 3.75, 18.28], [3.73, 10.6, 18.28], [3.92, 8.68, 18.28], [0.57, 1.84, 18.28], [3.69, 3.6, 18.28], [0.8, 10.44, 18.28], [0.81, 13.52, 18.28], [3.68, 6.67, 18.28], [2.4, 5.13, 18.43], [2.09, 11.97, 18.43], [2.23, 8.56, 19.63], [2.26, 1.72, 19.63], [5.3, 8.55, 19.82], [5.17, 1.71, 19.82], [5.17, 11.98, 20.16], [5.3, 5.14, 20.16], [2.26, 11.97, 20.35], [2.23, 5.13, 20.35], [2.09, 1.72, 21.55], [2.4, 8.56, 21.55], [3.68, 7.01, 21.7], [0.81, 0.17, 21.7], [0.8, 3.25, 21.7], [3.69, 10.09, 21.7], [0.57, 11.84, 21.7], [3.92, 5.0, 21.7], [3.73, 3.09, 21.7], [0.76, 9.93, 21.7], [3.89, 12.12, 21.71], [0.59, 5.28, 21.71], [0.76, 7.2, 21.71], [3.73, 0.36, 21.71], [5.06, 8.55, 21.83], [5.42, 1.71, 21.83], [2.25, 11.97, 23.08], [2.24, 5.13, 23.08], [5.19, 11.98, 23.24], [5.29, 5.13, 23.24], [2.3, 1.71, 23.59], [2.19, 8.55, 23.59], [5.23, 1.71, 23.74], [5.25, 8.56, 23.74], [2.42, 5.13, 24.99], [2.07, 11.97, 24.99], [0.73, 6.49, 25.12], [3.76, 13.33, 25.12], [3.59, 1.56, 25.12], [0.9, 8.4, 25.12], [3.75, 10.6, 25.12], [0.74, 3.75, 25.12], [0.93, 1.84, 25.12], [3.56, 8.68, 25.12], [0.7, 10.44, 25.12], [3.79, 3.6, 25.12], [3.81, 6.67, 25.13], [0.68, 13.52, 25.13], [5.39, 11.97, 25.27], [5.08, 5.13, 25.27], [5.22, 1.72, 26.48], [5.25, 8.56, 26.48], [2.31, 1.71, 26.66], [2.18, 8.55, 26.66], [2.18, 5.14, 27.0], [2.31, 11.98, 27.0], [5.25, 5.13, 27.19], [5.22, 11.97, 27.19], [5.1, 8.57, 28.44], [5.36, 1.73, 28.43], [0.67, 0.18, 28.53], [3.81, 7.01, 28.53], [3.8, 10.11, 28.57], [0.65, 3.28, 28.57], [3.55, 5.02, 28.53], [0.94, 11.85, 28.52], [0.76, 9.94, 28.55], [3.73, 3.1, 28.54], [0.91, 5.28, 28.54], [3.58, 12.13, 28.53], [3.75, 0.37, 28.54], [0.73, 7.2, 28.53], [2.03, 1.73, 28.61], [2.44, 8.56, 28.61], [5.2, 5.14, 29.95], [5.27, 11.98, 29.91], [2.22, 5.15, 30.11], [2.28, 12.01, 30.08], [5.37, 8.5, 30.52], [5.08, 1.69, 30.52], [2.08, 8.49, 30.55], [2.37, 1.67, 30.55], [5.37, 11.95, 31.77], [5.08, 5.11, 31.81], [3.75, 13.23, 32.1], [0.73, 6.37, 32.19], [0.7, 8.37, 32.09], [3.74, 1.51, 32.08], [0.76, 3.8, 31.98], [3.71, 10.64, 31.95], [3.75, 8.68, 31.72], [0.69, 1.83, 31.71], [3.76, 3.57, 31.99], [0.69, 10.4, 32.01], [0.72, 13.53, 31.84], [3.73, 6.68, 31.83], [2.44, 5.11, 32.03], [2.0, 11.94, 32.03], [2.3, 8.49, 33.15], [2.16, 1.75, 33.14], [5.13, 8.53, 33.14], [5.3, 1.72, 33.14], [5.24, 9.82, 49.33], [2.26, 9.81, 49.1], [0.73, 7.53, 48.39], [3.78, 7.53, 48.38], [0.74, 9.81, 46.64], [3.77, 9.81, 46.63], [5.25, 7.53, 45.78], [2.25, 7.53, 45.69], [5.25, 9.81, 43.98], [2.26, 9.81, 43.91], [0.76, 7.53, 43.03], [3.76, 7.53, 43.03], [0.76, 9.81, 41.32], [3.75, 9.81, 41.32], [5.25, 7.53, 40.44], [2.26, 7.53, 40.38], [5.25, 9.83, 38.67], [2.26, 9.79, 38.65], [0.74, 7.51, 37.76], [3.77, 7.51, 37.76], [0.8, 9.85, 36.07], [3.73, 9.86, 36.08], [5.26, 7.58, 35.28], [2.29, 7.59, 35.2], [5.24, 0.69, 49.33], [2.26, 0.69, 49.1], [0.73, 12.09, 48.39], [3.78, 12.1, 48.38], [0.74, 0.69, 46.64], [3.77, 0.69, 46.63], [5.25, 12.09, 45.78], [2.25, 12.09, 45.69], [5.25, 0.69, 43.98], [2.26, 0.69, 43.91], [0.76, 12.09, 43.03], [3.76, 12.09, 43.03], [0.76, 0.69, 41.32], [3.75, 0.69, 41.32], [5.25, 12.09, 40.44], [2.26, 12.09, 40.38], [5.24, 0.69, 38.66], [2.25, 0.72, 38.64], [0.79, 12.1, 37.74], [3.72, 12.1, 37.74], [0.77, 0.65, 36.06], [3.71, 0.64, 36.04], [5.27, 12.08, 35.22], [2.26, 12.08, 34.97], [5.24, 5.26, 49.33], [2.26, 5.25, 49.1], [0.73, 2.97, 48.39], [3.78, 2.97, 48.38], [0.74, 5.25, 46.64], [3.77, 5.25, 46.63], [5.25, 2.97, 45.78], [2.25, 2.97, 45.69], [5.25, 5.25, 43.98], [2.26, 5.25, 43.91], [0.76, 2.97, 43.03], [3.76, 2.97, 43.03], [0.76, 5.25, 41.32], [3.75, 5.25, 41.32], [5.25, 2.97, 40.44], [2.26, 2.97, 40.38], [5.22, 5.24, 38.59], [2.25, 5.25, 38.45], [0.74, 2.99, 37.72], [3.75, 2.99, 37.69], [0.72, 5.25, 35.7], [3.76, 5.24, 35.16], [5.24, 2.91, 35.2], [2.22, 2.9, 35.12]], "relaxed_positions_A": [[5.23, 12.0, 6.67], [5.25, 5.16, 6.67], [2.25, 12.0, 6.71], [2.23, 5.16, 6.7], [2.05, 1.74, 8.17], [2.44, 8.58, 8.16], [3.79, 7.15, 7.73], [0.7, 0.31, 7.73], [0.7, 3.18, 7.76], [3.79, 10.02, 7.76], [0.72, 11.84, 7.83], [3.76, 5.0, 7.83], [3.76, 3.04, 7.86], [0.72, 9.89, 7.86], [3.75, 12.17, 7.89], [0.73, 5.33, 7.89], [0.7, 7.28, 7.83], [3.78, 0.44, 7.83], [5.09, 8.58, 8.34], [5.39, 1.74, 8.34], [2.24, 12.02, 9.3], [2.25, 5.17, 9.3], [5.24, 11.98, 9.29], [5.23, 5.14, 9.29], [2.51, 1.6, 9.96], [1.98, 8.46, 9.96], [5.17, 1.68, 10.15], [5.3, 8.52, 10.15], [2.45, 5.07, 11.35], [2.04, 11.92, 11.35], [0.72, 6.39, 11.39], [3.77, 13.23, 11.39], [3.63, 1.47, 11.56], [0.86, 8.32, 11.56], [3.72, 10.56, 11.33], [0.76, 3.72, 11.34], [0.95, 1.76, 11.38], [3.54, 8.6, 11.38], [0.71, 10.39, 11.38], [3.78, 3.54, 11.38], [3.84, 6.62, 11.39], [0.64, 13.47, 11.39], [5.36, 11.9, 11.56], [5.11, 5.06, 11.56], [5.22, 1.72, 12.79], [5.25, 8.56, 12.79], [2.31, 1.71, 12.98], [2.18, 8.55, 12.98], [2.18, 5.14, 13.32], [2.31, 11.98, 13.32], [5.25, 5.13, 13.5], [5.22, 11.97, 13.5], [5.08, 8.56, 14.71], [5.39, 1.72, 14.71], [0.68, 0.17, 14.85], [3.81, 7.01, 14.85], [3.79, 10.09, 14.86], [0.7, 3.25, 14.86], [3.56, 5.0, 14.86], [0.93, 11.84, 14.86], [0.74, 9.93, 14.86], [3.75, 3.09, 14.86], [0.9, 5.28, 14.86], [3.59, 12.12, 14.86], [3.76, 0.36, 14.86], [0.73, 7.2, 14.86], [2.07, 1.71, 14.99], [2.42, 8.55, 14.99], [5.25, 5.13, 16.24], [5.23, 11.97, 16.24], [2.19, 5.13, 16.39], [2.3, 11.98, 16.39], [5.29, 8.55, 16.74], [5.19, 1.71, 16.74], [2.24, 8.56, 16.9], [2.25, 1.71, 16.9], [5.42, 11.97, 18.15], [5.06, 5.13, 18.15], [0.59, 8.4, 18.27], [3.89, 1.56, 18.27], [3.73, 13.33, 18.27], [0.76, 6.49, 18.27], [0.76, 3.75, 18.28], [3.73, 10.6, 18.28], [3.92, 8.68, 18.28], [0.57, 1.84, 18.28], [3.69, 3.6, 18.28], [0.8, 10.44, 18.28], [0.81, 13.52, 18.28], [3.68, 6.67, 18.28], [2.4, 5.13, 18.43], [2.09, 11.97, 18.43], [2.23, 8.56, 19.63], [2.26, 1.72, 19.63], [5.3, 8.55, 19.82], [5.17, 1.71, 19.82], [5.17, 11.98, 20.16], [5.3, 5.14, 20.16], [2.26, 11.97, 20.35], [2.23, 5.13, 20.35], [2.09, 1.72, 21.55], [2.4, 8.56, 21.55], [3.68, 7.01, 21.7], [0.81, 0.17, 21.7], [0.8, 3.25, 21.7], [3.69, 10.09, 21.7], [0.57, 11.84, 21.7], [3.92, 5.0, 21.7], [3.73, 3.09, 21.7], [0.76, 9.93, 21.7], [3.89, 12.12, 21.71], [0.59, 5.28, 21.71], [0.76, 7.2, 21.71], [3.73, 0.36, 21.71], [5.06, 8.55, 21.83], [5.42, 1.71, 21.83], [2.25, 11.97, 23.08], [2.24, 5.13, 23.08], [5.19, 11.98, 23.24], [5.29, 5.13, 23.24], [2.3, 1.71, 23.59], [2.19, 8.55, 23.59], [5.23, 1.71, 23.74], [5.25, 8.56, 23.74], [2.42, 5.13, 24.99], [2.07, 11.97, 24.99], [0.73, 6.49, 25.12], [3.76, 13.33, 25.12], [3.59, 1.56, 25.12], [0.9, 8.4, 25.12], [3.75, 10.6, 25.12], [0.74, 3.75, 25.12], [0.93, 1.84, 25.12], [3.56, 8.68, 25.12], [0.7, 10.44, 25.12], [3.79, 3.6, 25.12], [3.81, 6.67, 25.13], [0.68, 13.52, 25.13], [5.39, 11.97, 25.27], [5.08, 5.13, 25.27], [5.22, 1.72, 26.48], [5.25, 8.56, 26.48], [2.31, 1.71, 26.66], [2.18, 8.55, 26.66], [2.18, 5.14, 27.0], [2.31, 11.98, 27.0], [5.25, 5.13, 27.19], [5.22, 11.97, 27.19], [5.06, 8.56, 28.49], [5.33, 1.72, 28.39], [0.64, 0.18, 28.54], [3.79, 6.97, 28.52], [3.81, 10.15, 28.54], [0.67, 3.22, 28.61], [3.57, 5.03, 28.53], [0.93, 11.84, 28.5], [0.73, 9.96, 28.52], [3.72, 3.05, 28.6], [0.9, 5.28, 28.57], [3.58, 12.1, 28.53], [3.75, 0.37, 28.59], [0.73, 7.18, 28.6], [2.04, 1.71, 28.6], [2.44, 8.57, 28.65], [5.2, 5.1, 29.94], [5.27, 11.99, 29.89], [2.26, 5.09, 30.09], [2.27, 12.04, 30.08], [5.44, 8.63, 30.55], [5.25, 1.64, 30.6], [2.04, 8.7, 30.61], [2.16, 1.59, 30.6], [5.34, 11.96, 31.72], [5.09, 5.12, 31.84], [3.78, 13.28, 32.07], [0.77, 6.46, 32.05], [0.7, 8.39, 32.15], [3.68, 1.56, 31.94], [0.78, 3.76, 32.05], [3.73, 10.64, 31.94], [3.76, 8.67, 31.6], [0.64, 1.84, 32.06], [3.77, 3.56, 31.9], [0.69, 10.53, 32.29], [0.7, 13.42, 32.22], [3.74, 6.7, 31.75], [2.47, 5.12, 32.08], [2.03, 11.95, 32.03], [2.32, 8.49, 33.18], [2.24, 1.75, 33.22], [5.12, 8.54, 33.16], [5.15, 1.71, 33.23], [5.35, 9.77, 49.45], [2.36, 9.76, 49.22], [0.83, 7.48, 48.51], [3.89, 7.48, 48.5], [0.84, 9.76, 46.76], [3.88, 9.76, 46.75], [5.36, 7.48, 45.9], [2.36, 7.48, 45.81], [5.36, 9.76, 44.1], [2.36, 9.76, 44.03], [0.87, 7.48, 43.15], [3.86, 7.48, 43.15], [0.87, 9.76, 41.44], [3.86, 9.76, 41.44], [5.36, 7.48, 40.56], [2.37, 7.48, 40.5], [5.38, 9.75, 38.73], [2.38, 9.72, 38.77], [0.88, 7.43, 37.75], [3.87, 7.44, 37.77], [0.96, 9.8, 36.16], [3.84, 9.8, 36.16], [5.38, 7.55, 35.32], [2.42, 7.55, 35.16], [5.35, 0.64, 49.45], [2.36, 0.64, 49.22], [0.83, 12.04, 48.51], [3.89, 12.04, 48.5], [0.84, 0.64, 46.76], [3.88, 0.64, 46.75], [5.36, 12.04, 45.9], [2.36, 12.04, 45.81], [5.36, 0.64, 44.1], [2.36, 0.64, 44.03], [0.87, 12.04, 43.15], [3.86, 12.04, 43.15], [0.87, 0.64, 41.44], [3.86, 0.64, 41.44], [5.36, 12.04, 40.56], [2.37, 12.04, 40.5], [5.37, 0.65, 38.73], [2.38, 0.66, 38.78], [0.94, 12.04, 37.85], [3.83, 12.04, 37.87], [0.95, 0.62, 36.17], [3.83, 0.62, 36.17], [5.4, 12.05, 35.42], [2.43, 12.06, 35.02], [5.35, 5.2, 49.45], [2.36, 5.2, 49.22], [0.83, 2.92, 48.51], [3.89, 2.92, 48.5], [0.84, 5.2, 46.76], [3.88, 5.2, 46.75], [5.36, 2.92, 45.9], [2.36, 2.92, 45.81], [5.36, 5.2, 44.1], [2.36, 5.2, 44.03], [0.87, 2.92, 43.15], [3.86, 2.92, 43.15], [0.87, 5.2, 41.44], [3.86, 5.2, 41.44], [5.36, 2.92, 40.56], [2.37, 2.92, 40.5], [5.37, 5.22, 38.67], [2.37, 5.21, 38.63], [0.88, 2.97, 37.82], [3.87, 2.97, 37.83], [0.84, 5.22, 34.84], [3.93, 5.22, 34.76], [5.36, 2.91, 35.38], [2.37, 2.94, 35.32]], "largest_force_eV_per_A": 0.037}, "notes_on_the_results": {"warnings": ["Alone, the slab of NbO₂ has states deep in its gap, as a face that isn't fully reconstructed does. Its bare levels, the dipole and the work may therefore be far from a real surface's, and so may the line-up where the crystals hardly bond.", "The joined cell has rearranged, moving an atom of Ag in Ag₃Sn by 1.3 Å, and another search could end elsewhere."]}, "run_times": ["structure search with the learned potential PET-MAD and D3 (264 atoms): 857 s on 16 vCPUs (AMD EPYC).", "r²SCAN+rVV10 potentials and edges of a bulk crystal in our DFT code (48 atoms): 22 s on 16 vCPUs (AMD EPYC).", "HSE06 band edges of a bulk crystal in our DFT code (48 atoms): 22 s on 60 vCPUs (AMD EPYC).", "r²SCAN+rVV10 relaxation of a slab in our DFT code, 3 runs (264 atoms): 2,083 to 3,157 s each on 60 vCPUs (Intel Xeon).", "r²SCAN+rVV10 single point of a slab in our DFT code, 2 runs (264 atoms): 289 to 500 s each on 60 vCPUs (AMD EPYC, Intel Xeon).", "r²SCAN+rVV10 relaxation of a slab in our DFT code, 3 runs (72 to 192 atoms): 173 to 1,109 s each on 16 vCPUs (AMD EPYC, Intel Xeon).", "r²SCAN+rVV10 single point of a slab in our DFT code, 3 runs (72 to 192 atoms): 95 to 272 s each on 16 vCPUs (AMD EPYC, Intel Xeon)."]}